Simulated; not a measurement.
{"material": "amorphous Ge₃₆Sb₆Te₅₈", "family": "chalcogenide glasses", "design": {"Ge": 36, "As": 0, "Sb": 6, "Si": 0, "Ga": 0, "chalcogens": {"Te": 100}}, "nominal_atomic_percent": {"Ge": 36, "Sb": 6, "Te": 58.0}, "method": "One small cell of this glass, which a learned potential quenched from the melt. r²SCAN-D3 in the DFT code relaxed the atoms without spin, in a cell whose volume the potential had set, and HSE06 was run on the result. A gap lies between a cell's highest filled and lowest empty levels at Γ. The gap without tail states leaves about four orbitals per hundred atoms out of each band. The formation energy is from the elements' crystals, with no correction. The quench is many orders of magnitude faster than any real melt's, and the glass has no hydrogen or pores, so a deposited film may be denser or lighter. This composition may crystallise or unmix when it is really melted. In tests r²SCAN-D3 lowered the potential's resting cells by 20 to 75 meV/atom, so the potential's structures are approximate.", "check_against_measurements": "None of these values has been checked against measurements.", "atoms_in_the_cell": {"Ge": 29, "Sb": 4, "Te": 47}, "shows_crystalline_order": false, "formation_energy_ev_per_atom": 0.039, "r2scan_gap_ev": 0.563, "r2scan_gap_without_tail_states_ev": 0.909, "hse06_gap_ev": 0.83, "hse06_gap_without_tail_states_ev": 1.195, "relaxation": {"converged": true, "steps": 26, "energy_change_ev": -2.414, "largest_force_left_ev_per_angstrom": 0.045}, "structure_from_the_learned_potential": {"cubic_cell_side_angstrom": 13.698, "positions_angstrom": {"Ge": [[4.517, 7.399, 4.951], [7.546, 12.26, 9.421], [10.082, 3.807, 1.194], [12.058, 11.44, 8.42], [5.962, 5.48, 10.902], [11.891, 4.359, 4.839], [8.912, 0.572, 2.411], [2.671, 1.572, 2.45], [11.155, 11.465, 1.996], [12.293, 5.341, 11.743], [8.046, 6.018, 5.912], [2.454, 6.376, 10.296], [4.135, 11.926, 11.085], [4.521, 3.619, 5.592], [3.504, 8.793, 13.472], [1.464, 5.326, 3.434], [4.694, 5.613, 8.603], [6.643, 9.307, 12.618], [1.161, 2.548, 6.508], [10.725, 0.048, 11.86], [11.071, 1.043, 7.272], [9.18, 9.596, 13.057], [4.476, 0.651, 8.199], [12.57, 3.264, 0.774], [9.893, 6.064, 11.726], [9.348, 11.481, 5.126], [13.024, 8.611, 10.493], [10.944, 8.307, 6.334], [4.447, 10.476, 7.564]], "Sb": [[0.707, 0.605, 10.192], [11.332, 7.272, 2.14], [0.722, 12.19, 0.243], [3.541, 10.579, 3.205]], "Te": [[9.596, 10.638, 7.802], [11.946, 9.52, 0.405], [6.131, 3.448, 7.618], [2.159, 8.932, 11.173], [8.59, 1.989, 0.077], [9.757, 8.441, 10.669], [11.947, 11.07, 4.424], [9.545, 3.914, 3.796], [2.332, 2.693, 9.029], [12.903, 6.799, 4.934], [9.053, 6.268, 0.532], [12.077, 0.021, 0.917], [3.387, 1.278, 5.145], [9.905, 6.376, 7.855], [13.49, 9.345, 7.916], [9.26, 0.511, 5.499], [2.625, 12.269, 8.7], [9.545, 0.802, 9.388], [2.004, 8.583, 1.892], [2.242, 0.514, 12.638], [6.006, 9.04, 3.381], [12.428, 2.732, 11.739], [12.492, 11.76, 11.014], [8.553, 12.108, 12.236], [2.605, 9.42, 5.634], [13.687, 2.953, 3.502], [3.672, 4.399, 1.949], [1.322, 12.789, 2.975], [4.96, 0.717, 1.193], [5.931, 9.947, 10.1], [6.415, 0.699, 3.498], [5.864, 4.763, 3.65], [13.26, 13.373, 7.048], [8.339, 4.323, 10.597], [2.355, 4.827, 12.502], [8.961, 8.13, 4.392], [6.04, 7.563, 7.236], [4.981, 11.021, 0.126], [6.155, 12.407, 6.826], [5.511, 6.987, 13.272], [13.574, 6.001, 9.507], [2.41, 5.133, 6.093], [4.63, 3.362, 11.832], [5.792, 0.365, 10.645], [11.962, 3.512, 7.335], [13.393, 5.951, 0.458], [8.549, 11.558, 2.062]]}}, "structure_relaxed_by_dft": {"cubic_cell_side_angstrom": 13.698, "positions_angstrom": {"Ge": [[4.584, 7.129, 4.638], [7.859, 11.745, 10.207], [10.21, 3.774, 1.062], [11.871, 11.658, 8.623], [5.715, 5.552, 10.769], [11.961, 4.494, 4.881], [9.203, 1.017, 2.553], [2.799, 1.561, 2.294], [11.332, 11.403, 2.143], [12.057, 5.259, 11.675], [8.194, 6.377, 5.765], [2.294, 5.855, 10.365], [3.882, 11.867, 11.066], [4.297, 3.409, 5.734], [3.625, 8.661, 13.201], [1.495, 5.323, 3.258], [4.581, 5.803, 8.421], [6.832, 9.179, 12.583], [0.888, 2.632, 6.653], [10.378, 0.736, 12.008], [10.852, 1.38, 7.558], [9.268, 9.444, 13.465], [4.632, 0.069, 7.822], [12.723, 3.173, 0.665], [9.769, 6.217, 11.658], [9.458, 11.967, 5.139], [12.995, 8.973, 10.953], [10.944, 8.745, 6.635], [4.074, 9.792, 7.48]], "Sb": [[0.824, 0.543, 9.946], [11.136, 7.186, 2.515], [0.899, 11.97, 0.11], [3.831, 10.601, 3.122]], "Te": [[9.357, 11.101, 7.807], [12.395, 9.311, 0.945], [5.979, 3.567, 7.705], [2.567, 8.736, 10.845], [8.462, 2.111, 0.022], [10.066, 8.733, 10.947], [12.046, 11.402, 4.601], [9.596, 4.31, 3.674], [2.254, 2.778, 8.946], [12.833, 7.01, 4.961], [9.017, 6.134, 0.455], [12.338, 13.516, 0.857], [3.278, 1.145, 4.989], [9.788, 6.745, 7.832], [13.19, 9.433, 8.2], [9.151, 0.904, 5.674], [2.362, 12.268, 8.505], [9.16, 1.052, 9.502], [2.529, 8.375, 1.891], [2.516, 0.257, 12.435], [6.393, 8.341, 2.978], [12.265, 2.763, 11.146], [12.22, 12.044, 11.121], [8.633, 12.029, 12.828], [2.499, 9.295, 5.291], [13.55, 3.015, 3.348], [3.771, 4.3, 2.033], [1.609, 12.371, 2.804], [5.087, 0.538, 1.252], [6.416, 9.456, 10.04], [6.651, 0.673, 3.496], [5.813, 4.487, 3.951], [13.035, 13.609, 7.222], [8.189, 4.588, 10.45], [2.282, 4.509, 12.718], [8.947, 8.579, 4.177], [5.973, 7.696, 6.951], [4.996, 10.89, 13.65], [5.742, 11.623, 6.538], [5.586, 6.828, 13.138], [13.373, 6.372, 9.76], [2.205, 5.093, 5.93], [4.656, 3.341, 11.806], [5.913, 13.586, 10.398], [11.994, 3.799, 7.506], [13.176, 5.878, 0.309], [8.715, 11.966, 2.337]]}}, "run_times": ["a learned potential's quench at 0.5 K/ps in LAMMPS, 4 melts to a run, 4 runs (400 atoms): 7,089 to 7,245 s each on 4 vCPUs (Intel Xeon).", "a learned potential's quench of 6 small cells in LAMMPS (79 atoms): 246 s on 4 vCPUs (Intel Xeon).", "r²SCAN-D3 relaxation, 6 runs (79 to 82 atoms): 192 to 476 s each on 16 vCPUs (AMD EPYC, Intel Xeon).", "r²SCAN-D3 single point, 6 runs (79 to 82 atoms): 9 to 22 s each on 16 vCPUs (AMD EPYC, Intel Xeon).", "HSE06 single point, 6 runs (79 to 82 atoms): 30 to 93 s each on 16 vCPUs (AMD EPYC, Intel Xeon)."]}